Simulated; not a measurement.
{"material": "Pnma Sr₂Sn(001) on I4₁/amd TiO₂(112)", "family": "junctions of semiconductors and insulators", "design": {"substrate": "TiO2 I4_1/amd", "film": "Sr2Sn", "fit": 1}, "method": "One abrupt interface between two stoichiometric slabs in vacuum, at 0 K, with the film strained to the substrate. Each crystal was relaxed beforehand in r²SCAN+rVV10 in VASP. The learned potential PET-MAD ranked its faces and endings, and with D3 chose the arrangement, and but for a ferromagnet set the film's thinning and inner displacements and each slab's far face, which DFT holds as they are. r²SCAN+rVV10 in our DFT code (PAW, 480 eV, dipole correction) relaxed up to 6 Å on each side of the interface, and the same atoms of each slab alone, for up to three pairs of endings. The values are those of the pair with the highest work of separation less what its two cuts cost in the potential. Band edges are those of the unstrained bulk crystals in HSE06, plus any spin–orbit shift from r²SCAN in VASP, lined up by the atoms' potentials in each slab's middle, and followed to the interface along any field there.", "check_against_measurements": {"summary": "The valence offsets were compared with published measurements on 103 pairs, whatever face was measured, and the conduction offsets on 40, many of them derived from measured gaps. They were 0.91 and 0.93 eV off (root mean square). Half of the valence offsets were within 0.38 eV, but 19 missed by over 1 eV, and the worst by 3.9 eV. Sorted afterwards, those with a face that is said to be made neutral by a partly filled plane, or with a warning of a field, did no better than predicting no change, and those with a gap of over 6 eV were about 1.2 eV off. The work and the dipole are unchecked. About a fifth of the library was added after this comparison: most of its magnets, ordered alloys and semimetals, every crystal of over 24 atoms, and those with Pr, Nd or a noble gas.", "properties": {"valence offset": {"bar": "missed, with a mean error in a change of 0.92 eV, against a bar of 0.35 and 1.76 for predicting no change", "least_change_taken_as_resolved": "0.95 eV"}, "conduction offset": {"bar": "missed, with a mean error in a change of 0.70 eV, against a bar of 0.35 and 1.42 for predicting no change", "least_change_taken_as_resolved": "0.95 eV"}}}, "warnings": ["Nothing tests whether the two crystals would react, or whether this interface could be grown. Other faces, endings or oxygen contents can give very different values."], "caution": "Some of these results are doubtful; see the notes after them.", "substrate": {"formula": "TiO2", "space_group": "I4_1/amd", "lattice_lengths_A": [3.785, 3.785, 9.516], "face": "(112)", "cells_in_the_ending": 1, "outer_planes_before_relaxing": "O₂, Ti₂ at 1.0 Å, O₂ at 1.9 Å, O₂ at 2.3 Å", "hse06_gap_eV": 3.59, "spin_orbit_coupling_included": false, "bare_ionisation_energy_eV": 8.76, "bare_electron_affinity_eV": 5.17}, "film": {"formula": "Sr2Sn", "space_group": "Pnma", "lattice_lengths_A": [8.388, 5.35, 10.078], "face": "(001)", "cells_in_the_ending": 1, "outer_planes_before_relaxing": "Sr, Sn at 0.7 Å, Sr at 1.1 Å, Sr at 2.6 Å", "hse06_gap_eV": 0.53, "spin_orbit_coupling_included": true, "bare_ionisation_energy_eV": 2.65, "bare_electron_affinity_eV": 2.12}, "fit": "2 cells of Sr₂Sn(001) on 3 of TiO₂(112), with [010] along [1-10], in 87.7 Å² and 204 atoms; the film is strained by +0.1% and −2.4% in the plane and +1.0% along its normal", "values": {"valence_offset_eV": 3.47, "conduction_offset_eV": 0.4, "work_of_separation_J_per_m2": 1.1, "shortest_distance_across_A": 2.37, "interface_dipole_eV": -2.65, "alignment": "staggered (type II), with the lower conduction edge in TiO₂ and the higher valence edge in Sr₂Sn"}, "standard_errors": {"valence_offset_eV": 0.2, "conduction_offset_eV": 0.2}, "definitions": {"valence_offset_eV": "The film's valence edge less the substrate's.", "conduction_offset_eV": "The film's conduction edge less the substrate's.", "work_of_separation_J_per_m2": "The energy to part the interface into two relaxed slabs, with the film still strained.", "shortest_distance_across_A": "The shortest distance between an atom of the substrate and one of the film.", "interface_dipole_eV": "How far joining raises the film's levels against the substrate's, from where a common vacuum level puts them.", "standard_errors": "Rough allowances for tied endings, a field in a slab or charge in r²SCAN's bands. They aren't statistical, and leave out the method's own error."}, "search": ["the learned potential PET-MAD, with D3's dispersion, relaxed 32 placings, and has a work of separation of 1.19 J/m² for this one", "TiO₂ ends, before relaxing and in one cell of its face, in O₂, Ti₂ at 1.0 Å, O₂ at 1.9 Å, O₂ at 2.3 Å", "Sr₂Sn ends, before relaxing and in one cell of its face, in Sr, Sn at 0.7 Å, Sr at 1.1 Å, Sr at 2.6 Å"], "other_endings": [], "bonding": "shortest distance across 2.37 Å (Sr–O, the film's atom first); contacts within 1.17 times their covalent radii and 0.7 Å of both atoms' shortest: Sr–O 10.3 per nm² at 2.37–3.00 Å, Sn–Ti 1.1 per nm² at 3.07 Å", "structure": {"cell_A": [[5.353, 0.0, 0.0], [0.0, 16.378, 0.0], [0.0, 0.0, 57.6]], "symbols": "O O Ti Ti O O O O Ti Ti O O O O Ti Ti O O O O Ti Ti O O O O Ti Ti O O O O Ti Ti O O O O Ti Ti O O O O Ti Ti O O O O Ti Ti O O O O Ti Ti O O O O Ti Ti O O O O Ti Ti O O O O Ti Ti O O O O Ti Ti O O O O Ti Ti O O O O Ti Ti O O O O Ti Ti O O O O Ti Ti O O O O Ti Ti O O O O Ti Ti O O O O Ti Ti O O O O Ti Ti O O O O Ti Ti O O O O Ti Ti O O Sr Sn Sr Sr Sn Sr Sr Sn Sr Sr Sn Sr Sr Sn Sr Sr Sn Sr Sr Sn Sr Sr Sn Sr Sr Sn Sr Sr Sn Sr Sr Sn Sr Sr Sn Sr Sr Sn Sr Sr Sn Sr Sr Sn Sr Sr Sn Sr Sr Sn Sr Sr Sn Sr Sr Sn Sr Sr Sn Sr", "substrate_atoms": 144, "positions_from_the_learned_potential_A": [[4.09, 4.95, 7.22], [5.28, 2.22, 7.22], [4.23, 1.0, 8.21], [5.14, 3.73, 8.21], [0.07, 5.61, 9.2], [3.95, 2.88, 9.2], [1.33, 3.52, 9.47], [2.68, 0.79, 9.47], [1.42, 5.18, 10.49], [2.59, 2.45, 10.49], [2.69, 4.19, 11.46], [1.33, 1.46, 11.46], [3.99, 2.12, 11.84], [0.02, 4.85, 11.84], [4.01, 3.83, 12.8], [5.35, 1.1, 12.8], [5.35, 2.83, 13.78], [4.01, 0.1, 13.78], [1.34, 0.79, 14.16], [2.68, 3.52, 14.16], [1.34, 2.52, 15.14], [2.68, 5.25, 15.14], [2.68, 1.52, 16.11], [1.34, 4.25, 16.11], [4.01, 4.94, 16.5], [5.35, 2.21, 16.5], [4.01, 1.21, 17.47], [5.35, 3.94, 17.47], [5.35, 0.21, 18.44], [4.01, 2.94, 18.44], [1.34, 3.62, 18.83], [2.68, 0.9, 18.83], [1.34, 5.35, 19.8], [2.68, 2.62, 19.8], [2.67, 4.32, 20.85], [1.26, 1.6, 20.79], [3.86, 2.21, 21.26], [5.33, 5.03, 21.14], [4.06, 4.08, 22.16], [5.24, 1.28, 22.06], [0.09, 2.99, 22.96], [3.94, 0.17, 23.2], [1.07, 0.8, 23.62], [2.76, 3.85, 23.77], [1.48, 2.61, 24.28], [2.83, 5.66, 24.55], [2.79, 1.49, 25.33], [0.55, 2.9, 25.71], [4.09, 10.41, 7.22], [5.28, 7.68, 7.22], [4.23, 6.46, 8.21], [5.14, 9.19, 8.21], [0.07, 11.07, 9.2], [3.95, 8.34, 9.2], [1.33, 8.97, 9.47], [2.68, 6.24, 9.47], [1.42, 10.64, 10.49], [2.59, 7.91, 10.49], [2.69, 9.65, 11.46], [1.33, 6.92, 11.46], [3.99, 7.58, 11.84], [0.02, 10.31, 11.84], [4.01, 9.29, 12.8], [5.35, 6.56, 12.8], [5.35, 8.29, 13.78], [4.01, 5.56, 13.78], [1.34, 6.25, 14.16], [2.68, 8.98, 14.16], [1.34, 7.98, 15.14], [2.68, 10.71, 15.14], [2.68, 6.98, 16.11], [1.34, 9.71, 16.11], [4.01, 10.4, 16.5], [5.35, 7.67, 16.5], [4.01, 6.67, 17.47], [5.35, 9.4, 17.47], [5.35, 5.67, 18.44], [4.01, 8.4, 18.44], [1.34, 9.08, 18.83], [2.68, 6.35, 18.83], [1.34, 10.81, 19.8], [2.68, 8.08, 19.8], [2.79, 9.82, 20.69], [1.43, 7.04, 20.89], [4.09, 7.71, 21.21], [0.04, 10.45, 21.19], [4.15, 9.41, 22.09], [0.07, 6.77, 22.2], [0.02, 8.41, 23.25], [4.24, 5.66, 23.23], [1.38, 6.36, 23.72], [2.53, 9.3, 23.12], [1.76, 8.23, 24.32], [2.58, 10.98, 24.21], [3.33, 7.45, 24.89], [1.76, 9.72, 25.52], [4.09, 15.87, 7.22], [5.28, 13.14, 7.22], [4.23, 11.92, 8.21], [5.14, 14.65, 8.21], [0.07, 0.15, 9.2], [3.95, 13.8, 9.2], [1.33, 14.43, 9.47], [2.68, 11.7, 9.47], [1.42, 16.1, 10.49], [2.59, 13.37, 10.49], [2.69, 15.11, 11.46], [1.33, 12.38, 11.46], [3.99, 13.04, 11.84], [0.02, 15.77, 11.84], [4.01, 14.75, 12.8], [5.35, 12.02, 12.8], [5.35, 13.75, 13.78], [4.01, 11.02, 13.78], [1.34, 11.71, 14.16], [2.68, 14.44, 14.16], [1.34, 13.44, 15.14], [2.68, 16.17, 15.14], [2.68, 12.44, 16.11], [1.34, 15.17, 16.11], [4.01, 15.86, 16.5], [5.35, 13.13, 16.5], [4.01, 12.13, 17.47], [5.35, 14.86, 17.47], [5.35, 11.13, 18.44], [4.01, 13.86, 18.44], [1.34, 14.54, 18.83], [2.68, 11.81, 18.83], [1.34, 16.27, 19.8], [2.68, 13.54, 19.8], [2.69, 15.27, 20.8], [1.22, 12.58, 20.71], [3.9, 13.14, 21.22], [0.01, 15.87, 21.21], [4.02, 14.93, 22.12], [5.28, 12.21, 22.06], [5.22, 13.81, 23.23], [4.22, 11.09, 23.34], [1.45, 11.91, 23.21], [2.63, 14.5, 23.46], [1.39, 13.6, 24.36], [2.46, 16.26, 24.4], [2.36, 12.39, 25.46], [1.11, 15.11, 25.47], [2.1, 8.49, 50.38], [4.78, 10.22, 49.59], [4.78, 5.33, 49.6], [2.1, 11.14, 47.9], [2.1, 6.26, 47.67], [4.78, 8.38, 46.8], [4.78, 4.32, 45.47], [2.1, 10.31, 44.69], [2.1, 6.94, 44.35], [4.78, 9.55, 42.86], [4.78, 6.18, 42.52], [2.1, 12.17, 41.74], [2.1, 8.07, 40.38], [4.78, 10.27, 39.61], [4.78, 5.45, 39.27], [2.1, 11.03, 37.77], [2.1, 6.21, 37.43], [4.78, 8.41, 36.66], [4.78, 4.32, 35.29], [2.1, 10.31, 34.52], [2.1, 6.94, 34.18], [4.78, 9.55, 32.68], [4.78, 6.18, 32.34], [2.1, 12.17, 31.57], [2.08, 8.08, 30.15], [4.72, 10.5, 29.46], [4.77, 5.23, 29.05], [2.01, 11.25, 27.52], [2.1, 6.16, 27.4], [4.63, 8.33, 26.65], [2.1, 0.3, 50.38], [4.78, 2.03, 49.59], [4.78, 13.52, 49.6], [2.1, 2.95, 47.9], [2.1, 14.45, 47.67], [4.78, 0.19, 46.8], [4.78, 12.51, 45.47], [2.1, 2.12, 44.69], [2.1, 15.13, 44.35], [4.78, 1.36, 42.86], [4.78, 14.37, 42.52], [2.1, 3.98, 41.74], [2.1, 16.26, 40.38], [4.78, 2.08, 39.61], [4.78, 13.64, 39.27], [2.1, 2.85, 37.77], [2.1, 14.4, 37.43], [4.78, 0.22, 36.66], [4.78, 12.51, 35.29], [2.1, 2.12, 34.52], [2.1, 15.13, 34.18], [4.78, 1.36, 32.68], [4.78, 14.37, 32.34], [2.1, 3.98, 31.57], [2.1, 0.02, 30.38], [4.8, 1.96, 29.54], [4.86, 13.93, 29.02], [2.2, 2.75, 27.48], [2.39, 15.14, 27.29], [4.99, 0.63, 26.16]], "relaxed_positions_A": [[4.09, 4.95, 7.22], [5.28, 2.22, 7.22], [4.23, 1.0, 8.21], [5.14, 3.73, 8.21], [0.07, 5.61, 9.2], [3.95, 2.88, 9.2], [1.33, 3.52, 9.47], [2.68, 0.79, 9.47], [1.42, 5.18, 10.49], [2.59, 2.45, 10.49], [2.69, 4.19, 11.46], [1.33, 1.46, 11.46], [3.99, 2.12, 11.84], [0.02, 4.85, 11.84], [4.01, 3.83, 12.8], [5.35, 1.1, 12.8], [5.35, 2.83, 13.78], [4.01, 0.1, 13.78], [1.34, 0.79, 14.16], [2.68, 3.52, 14.16], [1.34, 2.52, 15.14], [2.68, 5.25, 15.14], [2.68, 1.52, 16.11], [1.34, 4.25, 16.11], [4.01, 4.94, 16.5], [5.35, 2.21, 16.5], [4.01, 1.21, 17.47], [5.35, 3.94, 17.47], [5.35, 0.21, 18.44], [4.01, 2.94, 18.44], [1.34, 3.62, 18.83], [2.68, 0.9, 18.83], [1.34, 5.35, 19.8], [2.68, 2.62, 19.8], [2.65, 4.33, 20.87], [1.28, 1.6, 20.79], [3.9, 2.24, 21.25], [5.33, 5.03, 21.17], [4.05, 4.07, 22.15], [5.25, 1.27, 22.06], [0.06, 2.98, 23.02], [3.98, 0.16, 23.24], [1.15, 0.81, 23.56], [2.74, 3.84, 23.82], [1.45, 2.6, 24.29], [2.8, 5.67, 24.52], [2.79, 1.45, 25.34], [0.56, 2.85, 25.75], [4.09, 10.41, 7.22], [5.28, 7.68, 7.22], [4.23, 6.46, 8.21], [5.14, 9.19, 8.21], [0.07, 11.07, 9.2], [3.95, 8.34, 9.2], [1.33, 8.97, 9.47], [2.68, 6.24, 9.47], [1.42, 10.64, 10.49], [2.59, 7.91, 10.49], [2.69, 9.65, 11.46], [1.33, 6.92, 11.46], [3.99, 7.58, 11.84], [0.02, 10.31, 11.84], [4.01, 9.29, 12.8], [5.35, 6.56, 12.8], [5.35, 8.29, 13.78], [4.01, 5.56, 13.78], [1.34, 6.25, 14.16], [2.68, 8.98, 14.16], [1.34, 7.98, 15.14], [2.68, 10.71, 15.14], [2.68, 6.98, 16.11], [1.34, 9.71, 16.11], [4.01, 10.4, 16.5], [5.35, 7.67, 16.5], [4.01, 6.67, 17.47], [5.35, 9.4, 17.47], [5.35, 5.67, 18.44], [4.01, 8.4, 18.44], [1.34, 9.08, 18.83], [2.68, 6.35, 18.83], [1.34, 10.81, 19.8], [2.68, 8.08, 19.8], [2.78, 9.82, 20.71], [1.42, 7.05, 20.88], [4.08, 7.73, 21.2], [0.06, 10.45, 21.2], [4.12, 9.44, 22.07], [0.05, 6.78, 22.18], [-0.02, 8.41, 23.28], [4.17, 5.69, 23.22], [1.35, 6.37, 23.71], [2.54, 9.29, 23.17], [1.69, 8.25, 24.31], [2.58, 10.98, 24.26], [3.25, 7.43, 24.97], [1.69, 9.68, 25.54], [4.09, 15.87, 7.22], [5.28, 13.14, 7.22], [4.23, 11.92, 8.21], [5.14, 14.65, 8.21], [0.07, 0.15, 9.2], [3.95, 13.8, 9.2], [1.33, 14.43, 9.47], [2.68, 11.7, 9.47], [1.42, 16.1, 10.49], [2.59, 13.37, 10.49], [2.69, 15.11, 11.46], [1.33, 12.38, 11.46], [3.99, 13.04, 11.84], [0.02, 15.77, 11.84], [4.01, 14.75, 12.8], [5.35, 12.02, 12.8], [5.35, 13.75, 13.78], [4.01, 11.02, 13.78], [1.34, 11.71, 14.16], [2.68, 14.44, 14.16], [1.34, 13.44, 15.14], [2.68, 16.17, 15.14], [2.68, 12.44, 16.11], [1.34, 15.17, 16.11], [4.01, 15.86, 16.5], [5.35, 13.13, 16.5], [4.01, 12.13, 17.47], [5.35, 14.86, 17.47], [5.35, 11.13, 18.44], [4.01, 13.86, 18.44], [1.34, 14.54, 18.83], [2.68, 11.81, 18.83], [1.34, 16.27, 19.8], [2.68, 13.54, 19.8], [2.67, 15.26, 20.82], [1.25, 12.57, 20.73], [3.92, 13.15, 21.22], [-0.01, 15.89, 21.19], [4.02, 14.92, 22.11], [5.31, 12.23, 22.06], [5.28, 13.83, 23.19], [4.17, 11.12, 23.31], [1.42, 11.86, 23.28], [2.69, 14.46, 23.52], [1.4, 13.6, 24.38], [2.48, 16.26, 24.4], [2.36, 12.36, 25.52], [1.12, 15.11, 25.4], [2.12, 8.38, 50.46], [4.8, 10.11, 49.67], [4.8, 5.22, 49.68], [2.12, 11.03, 47.98], [2.12, 6.15, 47.75], [4.8, 8.27, 46.88], [4.8, 4.21, 45.55], [2.12, 10.2, 44.77], [2.12, 6.83, 44.44], [4.8, 9.44, 42.94], [4.8, 6.07, 42.6], [2.12, 12.06, 41.83], [2.13, 7.96, 40.46], [4.8, 10.16, 39.69], [4.8, 5.34, 39.35], [2.13, 10.92, 37.85], [2.13, 6.1, 37.51], [4.8, 8.3, 36.74], [4.8, 4.21, 35.37], [2.12, 10.2, 34.6], [2.12, 6.83, 34.26], [4.8, 9.44, 32.77], [4.8, 6.07, 32.42], [2.12, 12.06, 31.65], [2.12, 7.99, 30.2], [4.75, 10.4, 29.5], [4.77, 5.07, 29.11], [2.04, 11.17, 27.57], [2.09, 6.04, 27.48], [4.65, 8.18, 26.73], [2.12, 0.19, 50.46], [4.8, 1.92, 49.67], [4.8, 13.41, 49.68], [2.12, 2.84, 47.98], [2.12, 14.34, 47.75], [4.8, 0.08, 46.88], [4.8, 12.4, 45.55], [2.12, 2.01, 44.77], [2.12, 15.02, 44.44], [4.8, 1.25, 42.94], [4.8, 14.26, 42.6], [2.12, 3.87, 41.83], [2.13, 16.15, 40.46], [4.8, 1.97, 39.69], [4.8, 13.53, 39.35], [2.13, 2.74, 37.85], [2.13, 14.29, 37.51], [4.8, 0.11, 36.74], [4.8, 12.4, 35.37], [2.12, 2.01, 34.6], [2.12, 15.02, 34.26], [4.8, 1.25, 32.77], [4.8, 14.26, 32.42], [2.12, 3.87, 31.65], [2.06, -0.11, 30.57], [4.7, 1.75, 29.55], [4.94, 13.87, 29.12], [2.17, 2.64, 27.53], [2.47, 15.32, 27.52], [5.04, 0.57, 26.17]], "largest_force_eV_per_A": 0.016}, "notes_on_the_results": {"known_limit": "The crystals have begun to react or mix, which the values include, where atoms have lost at least half of their shortest bonds to their own crystal and are bonded to the other: 1 O of TiO₂ (from Ti to Sr). Our DFT code often warns that a k-mesh, which is shifted off Γ, lacks the crystal's symmetry. For 107 bulk crystals with that warning, the HSE06 gaps were within 0.1 eV of VASP's. Its effect on the slabs is untested.", "warnings": ["The slab of TiO₂ carries a field, by which its levels are put 0.30 eV lower at the interface than in its middle. The values are less sure for that.", "In r²SCAN's narrower gaps the two crystals' bands overlap, so charge that passes between them may make the offsets too small.", "The interface has rearranged, moving an atom of O in TiO₂ by 1.8 Å. The work includes that, and another search could end elsewhere."]}, "run_times": ["structure search with the learned potential PET-MAD and D3 (204 atoms): 475 s on 16 vCPUs (AMD EPYC).", "r²SCAN+rVV10 potentials and edges of a bulk crystal in our DFT code, 2 runs (6 to 12 atoms): 5 to 7 s each on 16 vCPUs (AMD EPYC, Intel Xeon).", "HSE06 band edges of a bulk crystal in our DFT code, 2 runs (6 to 12 atoms): 8 to 15 s each on 16 vCPUs (AMD EPYC, Intel Xeon).", "r²SCAN+rVV10 relaxation of a slab in our DFT code, 3 runs (60 to 204 atoms): 80 to 2,248 s each on 16 vCPUs (AMD EPYC, Intel Xeon).", "r²SCAN+rVV10 single point of a slab in our DFT code, 3 runs (60 to 204 atoms): 47 to 293 s each on 16 vCPUs (AMD EPYC)."]}